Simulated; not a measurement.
{"series": "Pairs of an interstitial H with a defect on a site of O in α-Al2O3, at the charge -1", "what_changes": "the partner", "about": "These values are gathered from the members' own records, and the series may have further members that aren't given here. A pair of members is compared in the methods that have both. The methods disagree on it if two put it in opposite orders, each by more than any stated margin, and it's otherwise too close to tell if one is within that margin. Signs are counted likewise. A percentage is null where the mean size is within the margin. Agreement between methods doesn't show that they're right.", "quantities": [{"quantity": "the relaxation volume with the Fermi level tied to the valence band's edge, in Å³", "methods_and_checks": ["Plane-wave PAW DFT, from supercells' stresses, with each method on its own lattice. Against measurements, and as a share of their mean size, HSE06 missed the volumes of 12 dopants in Si, Ge, GaAs and diamond by 20% on average, the pressure shifts of 16 levels in Si, Ge, GaAs and InP by 19%, and the traceless dipoles of 6 defects in Si and diamond by 26%, with every clear sign right. Most of those levels' shifts are largely the band's own. No other host was checked, and so no oxide or nitride."], "members": [{"member": "C on a site of O", "HSE06": 8.1, "DD-r²SCAN": 8.0, "r²SCAN": 8.1}, {"member": "a vacancy of O", "HSE06": 4.6, "DD-r²SCAN": 4.3, "r²SCAN": 4.6}], "agreement": {"margin": 0.7, "all methods": {"on_each_member's_sign": {"agree": 2, "disagree": 0}, "on_each_pair's_order": {"agree": 1, "disagree": 0}}, "DD-r²SCAN against HSE06": {"on_each_member's_sign": {"agree": 2, "disagree": 0}, "on_each_pair's_order": {"agree": 1, "disagree": 0}, "mean_difference": -0.2, "mean_absolute_difference_as_percent_of_the_mean_size": 3.1, "mean_absolute_difference_in_changes_between_members_as_percent_of_their_mean_size": 5.7}, "r²SCAN against HSE06": {"on_each_member's_sign": {"agree": 2, "disagree": 0}, "on_each_pair's_order": {"agree": 1, "disagree": 0}, "mean_difference": 0.0, "mean_absolute_difference_as_percent_of_the_mean_size": 0.0, "mean_absolute_difference_in_changes_between_members_as_percent_of_their_mean_size": 0.0}}}]}